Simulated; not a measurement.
{"material": "Pm-3m YAg(100) on P2₁/m V₂O₅(001)", "family": "metals on semiconductors and insulators", "design": {"substrate": "V2O5", "film": "YAg", "fit": 1}, "method": "One abrupt interface between two stoichiometric slabs in vacuum, at 0 K, with the film strained to the substrate. Indices are on the axes of each space group's standard setting. Each crystal was relaxed beforehand in r²SCAN+rVV10 in VASP. The learned potential PET-MAD ranked its faces and endings, and with D3 chose the arrangement, and but for magnetic metals and some other magnets set the film's thinning and inner displacements and each slab's far face, which DFT holds as they are. r²SCAN+rVV10 in our DFT code (PAW, 480 eV, dipole correction) relaxed up to 6 Å on each side of the interface, and the same atoms of each slab alone, for up to three pairs of endings. The values are those of the pair with the highest work of separation less the cost of its two cuts, which is the potential's less what the bare slabs gain in DFT. Band edges are those of the unstrained bulk crystals in HSE06, plus any spin–orbit shift from r²SCAN in VASP, lined up by the atoms' potentials in each slab's middle, and followed to the interface along any field there.", "check_against_measurements": {"summary": "The barriers were compared with published measurements on 249 pairs, whatever face was measured and with a pair's two barriers related by its measured gap, and were 0.45 eV off for electrons and 0.53 for holes (root mean square), with the largest misses on wide gaps. Their differences between two substrates under one metal beat predicting none, though for electrons only narrowly without the gaps of over 5 eV, but those between two metals on one substrate didn't: they were 0.44 eV off against 0.38, though 70% of those measured at 0.2 eV or more had the right sign. The works were compared with those of 62 pairs, mostly from liquid drops on ceramics or glass and then raised by 28% (the median by which the solid metals' calculated surface energies exceed their liquids' measured surface tensions), and were 0.76 J/m² too high on average, most of all on nitrides, SiC and diamond, and their differences were worse than predicting none (1.04 against 0.54 J/m²). The dipole is unchecked. Where two metals' barriers were calculated to differ by 0.65 eV or more, the measured difference was typically a third of that, so a ranking of metals is the calculation's, and may not hold in real contacts. The 25 electron barriers that were calculated at 0.6 eV or less, with 1.5 eV or more for holes, were 0.5 eV too low on average. About a fifth of the library was added after this comparison: most of its magnets, ordered alloys and semimetals, every crystal of over 24 atoms, and those with Pr, Nd or a noble gas. Eleven electron barriers with those metals, seven of them Cr's, were then 0.77 eV off, or 0.43 without Cr on BN, which was 2.2 eV too low. Three more were stopped unfinished.", "properties": {"electron barrier": {"bar": "missed, with an error in a change of substrate of 0.63 eV, against a bar of 0.40 and 1.31 for predicting no change", "least_change_taken_as_resolved": "0.65 eV"}, "hole barrier": {"bar": "missed, with an error in a change of substrate of 0.80 eV, against a bar of 0.40 and 1.71 for predicting no change", "least_change_taken_as_resolved": "0.8 eV"}}, "failed": {"a barrier's change between two metals on one substrate": "an error of 0.44 eV, against a bar of 0.40 and 0.38 for predicting no change", "work of separation": "an error in a change of 1.04 J/m², against a bar of 0.45 and 0.54 for predicting no change"}}, "known_limit": "Against measurements of liquid metals on crystals with a gap, this method's works of separation did worse than predicting no change. They are those of ideal, clean faces, and can be many times the measured ones, above all on diamond, SiC and nitrides.", "warnings": ["Nothing tests how far the two crystals would react in time, or whether this interface could be grown. Other faces, endings or oxygen contents can give very different values."], "caution": "Some of these results are doubtful; see the notes after them.", "substrate": {"formula": "V2O5", "space_group": "P2_1/m", "lattice_lengths_A": [6.248, 3.549, 6.996], "face": "(001)", "cells_in_the_ending": 1, "outer_planes_before_relaxing": "O, VO at 1.5 Å, O₂ at 2.2 Å, V at 2.8 Å", "on_the_relaxed_bare_face": "each element's outermost atom lies at a depth of 0.0 Å for O and 1.5 Å for V", "hse06_gap_eV": 2.83, "r2scan_rvv10_gap_without_spin_orbit_coupling_eV": 1.75, "spin_orbit_coupling_included": false, "bare_ionisation_energy_eV": 9.77, "bare_electron_affinity_eV": 6.94}, "film": {"formula": "YAg", "space_group": "Pm-3m", "lattice_lengths_A": [3.61, 3.61, 3.61], "face": "(100)", "cells_in_the_ending": 1, "outer_planes_before_relaxing": "Y, Ag at 1.8 Å", "on_the_relaxed_bare_face": "each element's outermost atom lies at a depth of 0.0 Å for Y and 1.6 Å for Ag", "note": "The lattice lengths are the unstrained crystal's, and the bare levels the strained film's.", "bare_work_function_eV": 3.29}, "fit": "5 cells of YAg(100) on 3 of V₂O₅(001), with [010] along [010], in 66.5 Å² and 166 atoms; the film is strained by +3.9% and −1.7% in the plane and −1.1% along its normal", "values": {"electron_barrier_eV": 0.21, "hole_barrier_eV": 2.62, "work_of_separation_J_per_m2": 5.42, "shortest_distance_across_A": 2.25, "interface_dipole_eV": -3.86}, "standard_errors": {"electron_barrier_eV": 0.2, "hole_barrier_eV": 0.2, "interface_dipole_eV": 0.2}, "definitions": {"electron_barrier_eV": "The substrate's conduction edge less the Fermi level.", "hole_barrier_eV": "The Fermi level less the substrate's valence edge.", "work_of_separation_J_per_m2": "The energy to part the interface into two relaxed slabs, with the film still strained.", "shortest_distance_across_A": "The shortest distance between an atom of the substrate and one of the film.", "interface_dipole_eV": "How far joining raises the film's levels against the substrate's, from where a common vacuum level puts them.", "standard_errors": "Rough allowances for tied endings, a field in a slab, charge in r²SCAN's bands or a semimetal's gap on the k-mesh. They aren't statistical, and leave out the method's own error."}, "search": ["the learned potential PET-MAD, with D3's dispersion, relaxed 32 placings of 2 pairs of endings, and has a work of separation of 5.62 J/m² for this one", "V₂O₅ ends, before relaxing and in one cell of its face, in O, VO at 1.5 Å, O₂ at 2.2 Å, V at 2.8 Å", "YAg ends, before relaxing and in one cell of its face, in Y, Ag at 1.8 Å"], "other_endings": [], "bonding": "shortest distance across 2.25 Å (Y–O, the film's atom first); contacts within 1.17 times their covalent radii and 0.7 Å of both atoms' shortest: Y–O 46.6 per nm² at 2.25–2.60 Å, Ag–O 1.5 per nm² at 2.33 Å, Y–V 3.0 per nm² at 3.00 Å", "structure": {"cell_A": [[3.549, 0.0, 0.0], [0.0, 18.745, 0.0], [0.0, 0.0, 48.0]], "symbols": "O O V O O V O O V O O V O O O O V O O V O O V O O V O O O O V O O V O O V O O V O O O O V O O V O O V O O V O O O O V O O V O O V O O V O O O O V O O V O O V O O V O O O O V O O V O O V O O V O O O O V O O V O O V O O V O O O O V O O V O O V O O V O O Ag Y Ag Y Ag Y Ag Y Ag Y Ag Y Ag Y Ag Y Ag Y Ag Y Ag Y Ag Y Ag Y Ag Y Ag Y Ag Y Ag Y Ag Y Ag Y Ag Y", "substrate_atoms": 126, "positions_from_the_learned_potential_A": [[2.66, 1.88, 7.05], [2.66, 5.88, 8.43], [2.66, 1.48, 8.56], [0.89, 1.51, 9.17], [2.66, 3.38, 9.3], [2.66, 4.91, 9.85], [0.88, 5.21, 10.31], [2.66, 0.82, 10.8], [0.88, 1.13, 11.24], [0.89, 2.66, 11.77], [2.66, 4.53, 11.94], [0.88, 4.57, 12.55], [0.89, 0.15, 12.67], [2.66, 1.95, 14.04], [0.89, 4.15, 14.05], [2.66, 5.95, 15.42], [2.66, 1.55, 15.57], [0.89, 1.56, 16.17], [2.66, 3.43, 16.32], [2.66, 4.97, 16.85], [0.89, 5.29, 17.32], [2.66, 0.85, 17.77], [0.89, 1.16, 18.24], [0.89, 2.71, 18.77], [2.66, 4.58, 18.92], [0.89, 4.58, 19.52], [0.89, 0.19, 19.67], [2.66, 1.99, 21.04], [0.89, 4.18, 21.05], [2.66, 5.96, 22.36], [2.66, 1.66, 22.55], [0.89, 1.46, 23.25], [2.66, 3.38, 23.36], [2.66, 5.0, 23.69], [0.88, 5.19, 24.38], [2.66, 0.85, 25.19], [0.88, 0.83, 25.13], [0.88, 2.65, 25.92], [2.66, 4.51, 26.3], [0.89, 4.59, 26.24], [0.88, 0.34, 27.31], [0.89, 3.85, 28.15], [2.66, 8.13, 7.05], [2.66, 12.13, 8.43], [2.66, 7.73, 8.56], [0.89, 7.76, 9.17], [2.66, 9.63, 9.3], [2.66, 11.16, 9.85], [0.88, 11.46, 10.31], [2.66, 7.07, 10.8], [0.88, 7.38, 11.24], [0.89, 8.91, 11.77], [2.66, 10.78, 11.94], [0.88, 10.82, 12.55], [0.89, 6.4, 12.67], [2.66, 8.2, 14.04], [0.89, 10.4, 14.05], [2.66, 12.2, 15.42], [2.66, 7.8, 15.57], [0.89, 7.81, 16.17], [2.66, 9.67, 16.32], [2.66, 11.22, 16.85], [0.89, 11.54, 17.32], [2.66, 7.1, 17.77], [0.89, 7.41, 18.24], [0.89, 8.96, 18.77], [2.66, 10.83, 18.92], [0.89, 10.83, 19.52], [0.89, 6.44, 19.67], [2.66, 8.24, 21.04], [0.89, 10.43, 21.05], [2.66, 12.16, 22.54], [2.66, 7.9, 22.56], [0.89, 7.75, 23.28], [2.66, 9.61, 23.46], [2.66, 11.19, 23.88], [0.89, 11.59, 24.5], [2.66, 6.9, 25.06], [0.88, 7.12, 25.35], [0.89, 8.71, 26.32], [2.66, 10.98, 26.16], [0.89, 11.5, 26.48], [0.88, 6.31, 27.22], [0.89, 10.62, 28.16], [2.66, 14.38, 7.05], [2.66, 18.38, 8.43], [2.66, 13.98, 8.56], [0.89, 14.01, 9.17], [2.66, 15.88, 9.3], [2.66, 17.4, 9.85], [0.88, 17.71, 10.31], [2.66, 13.32, 10.8], [0.88, 13.63, 11.24], [0.89, 15.16, 11.77], [2.66, 17.03, 11.94], [0.88, 17.06, 12.55], [0.89, 12.65, 12.67], [2.66, 14.45, 14.04], [0.89, 16.64, 14.05], [2.66, 18.44, 15.42], [2.66, 14.05, 15.57], [0.89, 14.06, 16.17], [2.66, 15.92, 16.32], [2.66, 17.47, 16.85], [0.89, 17.78, 17.32], [2.66, 13.35, 17.77], [0.89, 13.66, 18.24], [0.89, 15.21, 18.77], [2.66, 17.07, 18.92], [0.89, 17.08, 19.52], [0.89, 12.69, 19.67], [2.66, 14.49, 21.04], [0.89, 16.68, 21.05], [2.66, 18.46, 22.35], [2.66, 14.12, 22.54], [0.89, 13.98, 23.15], [2.66, 15.85, 23.3], [2.66, 17.46, 23.66], [0.88, 17.73, 24.35], [2.66, 13.55, 25.07], [0.88, 13.52, 25.05], [0.88, 15.38, 25.78], [2.66, 17.19, 26.35], [0.89, 17.28, 26.25], [0.88, 13.22, 27.1], [0.89, 16.44, 28.14], [0.89, 11.56, 40.95], [2.66, 13.43, 39.27], [0.89, 11.56, 37.47], [2.66, 13.43, 35.71], [0.89, 11.56, 33.92], [2.66, 13.39, 32.05], [0.89, 11.52, 30.3], [2.66, 14.83, 27.07], [0.89, 7.81, 40.95], [2.66, 9.68, 39.27], [0.89, 7.81, 37.47], [2.66, 9.68, 35.71], [0.89, 7.81, 33.92], [2.66, 9.65, 32.0], [0.88, 7.65, 30.32], [2.66, 9.25, 27.64], [0.89, 4.06, 40.95], [2.66, 5.93, 39.27], [0.89, 4.07, 37.47], [2.66, 5.94, 35.71], [0.89, 4.06, 33.92], [2.66, 5.98, 32.16], [0.88, 4.08, 30.66], [2.66, 5.51, 28.44], [0.89, 0.31, 40.95], [2.66, 2.18, 39.27], [0.89, 0.32, 37.47], [2.66, 2.19, 35.71], [0.89, 0.31, 33.92], [2.66, 2.2, 32.21], [0.89, 0.39, 30.7], [2.66, 2.29, 27.21], [0.89, 15.31, 40.95], [2.66, 17.18, 39.27], [0.89, 15.31, 37.47], [2.66, 17.18, 35.71], [0.89, 15.31, 33.92], [2.66, 17.17, 32.2], [0.88, 15.36, 30.48], [2.66, 17.84, 28.57]], "relaxed_positions_A": [[2.66, 1.88, 7.05], [2.66, 5.88, 8.43], [2.66, 1.48, 8.56], [0.89, 1.51, 9.17], [2.66, 3.38, 9.3], [2.66, 4.91, 9.85], [0.88, 5.21, 10.31], [2.66, 0.82, 10.8], [0.88, 1.13, 11.24], [0.89, 2.66, 11.77], [2.66, 4.53, 11.94], [0.88, 4.57, 12.55], [0.89, 0.15, 12.67], [2.66, 1.95, 14.04], [0.89, 4.15, 14.05], [2.66, 5.95, 15.42], [2.66, 1.55, 15.57], [0.89, 1.56, 16.17], [2.66, 3.43, 16.32], [2.66, 4.97, 16.85], [0.89, 5.29, 17.32], [2.66, 0.85, 17.77], [0.89, 1.16, 18.24], [0.89, 2.71, 18.77], [2.66, 4.58, 18.92], [0.89, 4.58, 19.52], [0.89, 0.19, 19.67], [2.66, 1.99, 21.04], [0.89, 4.18, 21.05], [2.66, 5.94, 22.35], [2.66, 1.68, 22.56], [0.89, 1.45, 23.24], [2.66, 3.4, 23.3], [2.66, 5.02, 23.69], [0.89, 5.14, 24.35], [2.66, 0.81, 25.16], [0.89, 0.83, 25.15], [0.89, 2.62, 25.9], [2.66, 4.5, 26.29], [0.89, 4.57, 26.23], [0.89, 0.36, 27.32], [0.89, 3.8, 28.14], [2.66, 8.13, 7.05], [2.66, 12.13, 8.43], [2.66, 7.73, 8.56], [0.89, 7.76, 9.17], [2.66, 9.63, 9.3], [2.66, 11.16, 9.85], [0.88, 11.46, 10.31], [2.66, 7.07, 10.8], [0.88, 7.38, 11.24], [0.89, 8.91, 11.77], [2.66, 10.78, 11.94], [0.88, 10.82, 12.55], [0.89, 6.4, 12.67], [2.66, 8.2, 14.04], [0.89, 10.4, 14.05], [2.66, 12.2, 15.42], [2.66, 7.8, 15.57], [0.89, 7.81, 16.17], [2.66, 9.67, 16.32], [2.66, 11.22, 16.85], [0.89, 11.54, 17.32], [2.66, 7.1, 17.77], [0.89, 7.41, 18.24], [0.89, 8.96, 18.77], [2.66, 10.83, 18.92], [0.89, 10.83, 19.52], [0.89, 6.44, 19.67], [2.66, 8.24, 21.04], [0.89, 10.43, 21.05], [2.66, 12.19, 22.56], [2.66, 7.91, 22.56], [0.89, 7.75, 23.25], [2.66, 9.64, 23.41], [2.66, 11.2, 23.9], [0.89, 11.59, 24.48], [2.66, 6.81, 25.02], [0.89, 7.03, 25.38], [0.89, 8.65, 26.3], [2.66, 11.01, 26.1], [0.89, 11.54, 26.46], [0.89, 6.28, 27.23], [0.89, 10.59, 28.14], [2.66, 14.38, 7.05], [2.66, 18.38, 8.43], [2.66, 13.98, 8.56], [0.89, 14.01, 9.17], [2.66, 15.88, 9.3], [2.66, 17.4, 9.85], [0.88, 17.71, 10.31], [2.66, 13.32, 10.8], [0.88, 13.63, 11.24], [0.89, 15.16, 11.77], [2.66, 17.03, 11.94], [0.88, 17.06, 12.55], [0.89, 12.65, 12.67], [2.66, 14.45, 14.04], [0.89, 16.64, 14.05], [2.66, 18.44, 15.42], [2.66, 14.05, 15.57], [0.89, 14.06, 16.17], [2.66, 15.92, 16.32], [2.66, 17.47, 16.85], [0.89, 17.78, 17.32], [2.66, 13.35, 17.77], [0.89, 13.66, 18.24], [0.89, 15.21, 18.77], [2.66, 17.07, 18.92], [0.89, 17.08, 19.52], [0.89, 12.69, 19.67], [2.66, 14.49, 21.04], [0.89, 16.68, 21.05], [2.66, 18.44, 22.37], [2.66, 14.11, 22.54], [0.89, 14.0, 23.18], [2.66, 15.88, 23.28], [2.66, 17.47, 23.68], [0.89, 17.72, 24.35], [2.66, 13.53, 25.09], [0.89, 13.54, 25.1], [0.89, 15.37, 25.82], [2.66, 17.21, 26.34], [0.89, 17.27, 26.26], [0.89, 13.24, 27.15], [0.89, 16.44, 28.14], [0.89, 11.64, 40.97], [2.66, 13.51, 39.3], [0.89, 11.65, 37.49], [2.66, 13.52, 35.73], [0.89, 11.64, 33.94], [2.66, 13.47, 32.03], [0.89, 11.64, 30.21], [2.66, 14.82, 27.14], [0.89, 7.9, 40.97], [2.66, 9.76, 39.3], [0.89, 7.9, 37.49], [2.66, 9.77, 35.73], [0.89, 7.89, 33.94], [2.66, 9.76, 32.01], [0.89, 7.74, 30.32], [2.66, 9.26, 27.59], [0.89, 4.15, 40.97], [2.66, 6.02, 39.3], [0.89, 4.15, 37.49], [2.66, 6.02, 35.73], [0.89, 4.14, 33.94], [2.66, 6.11, 32.14], [0.89, 4.19, 30.7], [2.66, 5.47, 28.47], [0.89, 0.4, 40.97], [2.66, 2.27, 39.3], [0.89, 0.4, 37.49], [2.66, 2.27, 35.73], [0.89, 0.39, 33.94], [2.66, 2.29, 32.19], [0.89, 0.41, 30.74], [2.66, 2.25, 27.23], [0.89, 15.39, 40.97], [2.66, 17.26, 39.3], [0.89, 15.39, 37.49], [2.66, 17.27, 35.73], [0.89, 15.39, 33.94], [2.66, 17.23, 32.19], [0.89, 15.4, 30.45], [2.66, 17.81, 28.63]], "largest_force_eV_per_A": 0.076}, "notes_on_the_results": {"warnings": ["The Fermi level has reached r²SCAN's own conduction band, whose carriers hold it back, so the barriers are less sure. The edges are read just behind the relaxed atoms.", "The joined cell has rearranged, moving an atom of Y in YAg by 1.9 Å, and another search could end elsewhere.", "The crystals have begun to react or mix, and the values include that. These atoms have lost at least half of their shortest bonds to their own crystal, and are bonded to the other: 1 O of V₂O₅ (from V to Y)."]}, "run_times": ["structure search with the learned potential PET-MAD and D3 (166 atoms): 732 s on 16 vCPUs (AMD EPYC).", "r²SCAN+rVV10 potentials and edges of a bulk crystal in our DFT code (14 atoms): 6 s on 16 vCPUs (AMD EPYC).", "HSE06 band edges of a bulk crystal in our DFT code (14 atoms): 11 s on 16 vCPUs (AMD EPYC).", "r²SCAN+rVV10 relaxation of a slab in our DFT code, 3 runs (40 to 166 atoms): 69 to 1,196 s each on 16 vCPUs (AMD EPYC, Intel Xeon).", "r²SCAN+rVV10 single point of a slab in our DFT code (166 atoms): 459 s on 60 vCPUs (Intel Xeon).", "r²SCAN+rVV10 single point of a slab in our DFT code, 2 runs (40 to 126 atoms): 42 to 73 s each on 16 vCPUs (AMD EPYC)."]}